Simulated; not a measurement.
{"property": "local vibrational modes of a defect", "host": "wurtzite GaN", "formula": "GaN", "defect": "Fe on a site of Ga paired with an interstitial H", "symbol": "Fe_Ga–H_i", "charge": "0", "space_group_of_the_host": "P6_3mc", "series": ["Local modes of an interstitial H paired with another defect, in wurtzite GaN", "Local modes of Fe_Ga–H_i in wurtzite GaN, by charge", "Local modes of Fe_Ga–H_i(0) across hosts"], "method": "Every value is calculated by DFT, and not measured, in the plane-wave PAW program VASP 6.6.1, and is in the meta-GGA r²SCAN unless it's under another method's name. The cell has 72 sites, on the lattice of r²SCAN in our DFT code, with one mean-value k-point, a cutoff of 500 eV and the PAW files Fe_pv, Ga_d_GW, H_GW and N_GW_new. Each run began with a rough one in PBEsol. The form and spin that it starts from were the lowest at this charge in HSE06, in a search of many sites, shapes and spins in our DFT code, on an earlier build, in which this charge is stable for some Fermi levels. That leaves out states whose carrier spreads into the host's bands. Such a search misses a lower form in about 4% of cases. r²SCAN relaxed that start, and moved the light atom (H#1) by ±0.02 Å along three axes. The other force constants began as the perfect supercell's in r²SCAN, with guessed springs for new bonds. Those that a local mode needs were then calculated, by further moves along it, until at least 95% of it lay along calculated moves. That analysis is by our own code. To compare methods, the screened hybrid HSE06 and the GGAs PBEsol and RPBE were each set to relax the defect in that cell, and to move it there along the highest of those modes, up to three (only the highest of a degenerate set), allowing for a small change in their shape. All keep that one lattice. Each method's own would change its values. A stretch's anharmonic levels solve Schrödinger's equation on r²SCAN's curve along that mode alone. That leaves out its coupling to bends, rotation and the neighbours' own motion, which matters most for H between two atoms or in a strong hydrogen bond. There is no dispersion term, spin–orbit coupling, temperature or zero-point expansion of the lattice.", "lab_check": "For modes of H, r²SCAN passed a check against 43 measured lines, mostly stretches, in Si, Ge, III–V and II–VI compounds and oxides. Taking the anharmonic fundamental where one is given, it was 3.3% off on average and 12% at worst, and its changes between defects in one host were 15% off, with the right sign in all 61 that were over 3%. Ten of those stretches have only a harmonic value, which was 5% too high on average. With the same anharmonic shifts, HSE06 was about 4% off (mostly too high), PBEsol 6% (mostly too low) and RPBE 3%. Over both H and heavier atoms, 45 isotope shifts were 4.6% off. Most of the measured lines were read in abstracts, reviews and tables, and no mode in a gap of the host's bands was among them.", "known_error": "In 95 defects in oxides, nitrides and other crystals with wide gaps, a cell of about twice this size changed local modes by 0.5% on average and 2.6% at most, but for one that relaxed otherwise. A 2×2×2 k-mesh changed those of about 120 defects by 0.2% on average and 3% at most. Harder PAW files at 950 eV changed 115 defects' modes by 0.5% on average and 7% at most. Moving every atom changed three defects' by at most 0.2%. A mode near a band's edge can count as local in one cell and not in another, and one can be missed if it's weakly localised, above all in a gap, or if it lies mostly on a displaced neighbour. Under 1,000 cm⁻¹ HSE06's values, which come from its forces, are now and then rough. ", "definitions": "A local mode here lies outside the perfect crystal's phonon bands (over 1% above their top, or in a gap and 2.5% clear of them), and has at least 30% of its kinetic energy on the light atoms and their neighbours. The defect's other atoms may have modes of their own, which are given apart, and only where they were calculated and lie over 2% above the bands. The point group is that of the atoms within about 3 Å of the defect, to 0.05 Å. Modes that it makes degenerate are given as one, at their mean, since the cell's shape and its k-points can split them, and can lower the point group too. Wavenumbers are harmonic unless they're called anharmonic, and are for each element's commonest isotope. Whether a mode shows in infrared absorption or Raman scattering isn't calculated. A light atom's force constants and own wavenumbers are with every other atom held, along its three principal axes, and aren't lines of a spectrum. Its quartiles are those of the wavenumbers among which its kinetic energy along that axis is shared once all atoms move. Inside the host's bands these are rough, since they rest mostly on the perfect crystal's force constants, and are no sharp lines. A small v is a vacancy.", "structure_in_r²SCAN": {"shape": "One Fe lies 0.64 Å from a 4-fold site of Ga, with 1 H at 1.85 Å and 3 N at 1.92 to 1.93 Å. One H lies between the sites, with 1 N at 1.03 Å. Those two atoms are 1.85 Å apart.", "point_group": "Cs", "atoms_Å": {"H#1": "0.000 0.000 0.000", "N#2": "0.846 -0.484 -0.333", "Fe#3": "-1.510 0.873 0.610"}, "largest_force_left_eV/Å": 0.004}, "electrons_in_r²SCAN": {"net_spin_μB": 4, "moments_in_the_atoms'_spheres_μB": {"Fe#3": 3.39}, "least_gap_within_one_spin_at_the_k_point_eV": 2.19, "energies_of_other_net_spins_above_it_unrelaxed_eV": {"2 μB": 1.13, "6 μB": 2.86}}, "top_of_the_host's_phonon_bands_in_r²SCAN": "742 cm⁻¹, from the force constants of a perfect cell of 156 sites. Those lack the long-range field of the longest longitudinal optical waves, which may lie higher, or in a gap. Without that field a gap among the optical bands can also close, and a mode in it then isn't listed.", "local_modes": [{"r²SCAN_wavenumber_cm⁻¹": 3161, "degeneracy": 1, "lies": "326% above the host's phonon bands", "motion": "It mainly stretches N#2–H#1.", "shares_of_its_kinetic_energy": {"H#1": 0.94, "N#2": 0.06}, "moves_for_a_longest_of_1": {"H#1": "-0.82 0.47 0.32", "N#2": "0.05 -0.03 -0.02"}, "changes_of_bonds_with_those_moves": {"H#1–N#2": 1.07, "H#1–Fe#3": -1.0}, "direction_of_H#1's_move": "71° from the c axis", "isotopes_in_r²SCAN": [{"change": "D in place of H at H#1", "wavenumber_cm⁻¹": 2301, "shift_cm⁻¹": -859.5, "ratio_of_H's_to_D's": 1.374}, {"change": "¹⁵N in place of ¹⁴N at N#2", "wavenumber_cm⁻¹": 3154, "shift_cm⁻¹": -6.1}], "anharmonic_in_r²SCAN": {"fundamental_cm⁻¹": 2986, "change_from_the_harmonic_%": -5.5, "first_overtone_cm⁻¹": 5822, "fundamental_with_D_cm⁻¹": 2206, "ratio_of_H's_to_D's": 1.353, "change_in_N#2–H#1_in_Å_and_energy_in_eV": ["-0.271 2.607", "-0.136 0.445", "0.000 0.000", "0.136 0.233", "0.271 0.711", "0.407 1.296"]}, "by_method_cm⁻¹": {"r²SCAN": 3161, "HSE06": 3395, "PBEsol": 3018, "RPBE": 3118}, "methods'_range_as_%_of_their_mean": 11.9}, {"r²SCAN_wavenumber_cm⁻¹": 883, "degeneracy": 1, "lies": "19% above the host's phonon bands", "motion": "H#1 moves across its bond to N#2: a bend, or wag.", "shares_of_its_kinetic_energy": {"H#1": 0.86, "N#2": 0.11}, "moves_for_a_longest_of_1": {"H#1": "-0.27 0.19 -0.95", "N#2": "0.02 -0.02 0.09"}, "direction_of_H#1's_move": "19° from the c axis", "isotopes_in_r²SCAN": [{"change": "D in place of H at H#1", "no_value": "It then mixes with other modes, or no longer counts as local."}, {"change": "¹⁵N in place of ¹⁴N at N#2", "wavenumber_cm⁻¹": 880, "shift_cm⁻¹": -3.1}], "by_method_cm⁻¹": {"r²SCAN": 883, "HSE06": 868, "PBEsol": 875, "RPBE": 869}, "methods'_range_as_%_of_their_mean": 1.7}, {"r²SCAN_wavenumber_cm⁻¹": 866, "degeneracy": 1, "lies": "17% above the host's phonon bands", "motion": "H#1 moves across its bond to N#2: a bend, or wag.", "shares_of_its_kinetic_energy": {"H#1": 0.84, "N#2": 0.13}, "moves_for_a_longest_of_1": {"H#1": "-0.51 -0.86 -0.03", "N#2": "0.05 0.09 0.00"}, "direction_of_H#1's_move": "88° from the c axis", "isotopes_in_r²SCAN": [{"change": "D in place of H at H#1", "no_value": "It then mixes with other modes, or no longer counts as local."}, {"change": "¹⁵N in place of ¹⁴N at N#2", "wavenumber_cm⁻¹": 862, "shift_cm⁻¹": -3.5}], "by_method_cm⁻¹": {"r²SCAN": 866, "HSE06": 853, "PBEsol": 861, "RPBE": 856}, "methods'_range_as_%_of_their_mean": 1.6}, {"r²SCAN_wavenumber_cm⁻¹": 497, "degeneracy": 1, "lies": "in the gap between the host's phonon bands, from 342 to 538 cm⁻¹", "motion": "It's mostly a motion of other atoms, with under a tenth of its kinetic energy on H#1.", "shares_of_its_kinetic_energy": {"N#2": 0.74, "H#1": 0.04, "Fe#3": 0.03}, "moves_for_a_longest_of_1": {"H#1": "0.74 -0.41 -0.36", "N#2": "0.81 -0.47 -0.35", "Fe#3": "-0.08 0.05 0.02"}, "changes_of_bonds_with_those_moves": {"H#1–Fe#3": 1.01}, "isotopes_in_r²SCAN": [{"change": "D in place of H at H#1", "wavenumber_cm⁻¹": 486, "shift_cm⁻¹": -11.0, "ratio_of_H's_to_D's": 1.023}, {"change": "¹⁵N in place of ¹⁴N at N#2", "wavenumber_cm⁻¹": 485, "shift_cm⁻¹": -12.6}]}], "light_atoms_in_r²SCAN": [{"atom": "H#1", "neighbours_Å": {"N#2": 1.03, "Fe#3": 1.847}, "angle_between_them_°": 180, "principal_axes": [{"axis": "-0.82 0.47 0.32", "force_constant_eV/Å²": 34.9, "own_wavenumber_cm⁻¹": 3070, "quartiles_cm⁻¹": [3160, 3160, 3160]}, {"axis": "0.25 -0.20 0.95", "force_constant_eV/Å²": 2.68, "own_wavenumber_cm⁻¹": 851, "quartiles_cm⁻¹": [880, 880, 880]}, {"axis": "0.51 0.86 0.05", "force_constant_eV/Å²": 2.55, "own_wavenumber_cm⁻¹": 830, "quartiles_cm⁻¹": [870, 870, 870]}], "harmonic_zero_point_energy_saved_by_D_meV": 84}], "bonds_by_method_Å": {"H#1–N#2": {"r²SCAN": 1.03, "HSE06": 1.018, "PBEsol": 1.047, "RPBE": 1.035}}, "host_crystal": {"primitive_cell_Å": ["3.1839 0.0000 0.0000", "-1.5920 2.7574 0.0000", "0.0000 0.0000 5.1846"], "supercell_matrices": {"72 sites": [[-2, 1, 1], [2, -1, 1], [3, 3, 1]]}}, "run_times": ["r²SCAN relaxation, force constants and local modes, in VASP, in the small cell (73 atoms): 6,838 s on 16 vCPUs (Intel Xeon).", "HSE06 relaxation and displacements, in VASP, in the small cell (73 atoms): 10,522 s on 32 vCPUs (Intel Xeon).", "PBEsol relaxation and displacements, in VASP, in the small cell (73 atoms): 781 s on 16 vCPUs (AMD EPYC).", "RPBE relaxation and displacements, in VASP, in the small cell (73 atoms): 1,432 s on 16 vCPUs (Intel Xeon).", "r²SCAN single point at another spin, in VASP, in the small cell, 2 runs (73 atoms): 290 to 324 s each on 16 vCPUs (AMD EPYC, Intel Xeon)."]}